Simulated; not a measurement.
{"formula": "BaAsSe2F", "space_group": "P-1", "property": "band gap", "method": {"name": "HSE06, without phonons or spin–orbit coupling, but for the values that name the coupling", "program": "dft", "known_error": "In our tests on 150 semiconductors to which it gave 1 to 4 eV, HSE06 missed the measured gap by 0.3 eV on average, and was up to about 1 eV too narrow in ionic ones."}, "notes": ["HSE06's band edges were sought on its k-mesh, at points where the ground state's bands lie at or near their edges, and where its own levels pointed to a narrower gap. So a place that symmetry doesn't fix is usually taken from those bands, and is only rough.", "In our tests on 16 gaps under 4 eV, HSE06 with the coupling was 0.2 eV narrower than measured on average, and it can be 1 eV narrower in an ionic crystal.", "Coordinates of k are in the reciprocal axes of the conventional cell."], "values": {"band_gap_eV": 2.18, "gap_type": "indirect", "valence_top_at": "near k = (0.13, −0.17, 0.42)", "conduction_bottom_at": "near k = (0.4, 0.44, 0.04)", "least_direct_gap_eV": 2.3, "least_direct_gap_at": "near k = (0.38, 0.38, 0)", "band_gap_with_spin_orbit_eV": 2.1}, "structure": {"cell": {"a": 6.133, "b": 6.32, "c": 13.485, "alpha": 85.13, "beta": 85.75, "gamma": 89.53}, "sites": [["Ba", "2i", 0.2286, 0.4753, 0.1121], ["Ba", "2i", 0.2719, 0.014, 0.8901], ["As", "2i", 0.2574, 0.6389, 0.6267], ["As", "2i", 0.2501, 0.9799, 0.3727], ["Se", "2i", 0.1415, 0.3481, 0.392], ["Se", "2i", 0.2118, 0.9585, 0.202], ["Se", "2i", 0.285, 0.5291, 0.7957], ["Se", "2i", 0.3445, 1.0137, 0.6264], ["F", "2i", -0.0002, 0.751, 0.0026], ["F", "2i", 0.4993, 0.2557, 0.9967]], "relaxed_in": "r²SCAN+rVV10", "starting_structure": "a guess, made by putting other elements into another crystal's structure, and relaxing or resizing it with learned potentials"}, "ground_state": {"method": "r²SCAN+rVV10", "program": "dft", "energy_above_hull_meV_per_atom": 0, "band_gap_eV": 1.63, "magnetic_order": "none"}, "notes_on_the_results": {"notes": ["The gap with spin–orbit coupling is HSE06's, less the 0.08 eV that the coupling takes from the gap in r²SCAN on this structure."]}, "run_times": {"this_property": ["HSE06 single point with band energies (20 atoms, 24 k-points, bands at 8 k-points): 38 s on 32 vCPUs (AMD EPYC).", "r²SCAN single point (20 atoms, 24 k-points): 27 s on 4 vCPUs (AMD EPYC).", "r²SCAN single point (20 atoms, 90 k-points): 21 s on 16 vCPUs (AMD EPYC).", "r²SCAN single point with band energies, 2 runs (20 atoms, 24 k-points): 14 s (bands at 31 k-points) and 22 s (bands at 70 k-points) on 16 vCPUs (AMD EPYC).", "r²SCAN+SOC single point with band energies (20 atoms, 24 k-points, with a search for the band edges over many further k-points): 22 s on 16 vCPUs (AMD EPYC).", "Together these used 43 vCPU-minutes.", "Of these, the runs added for a study of the band edges with spin–orbit coupling (methods run: r²SCAN, r²SCAN+SOC) used 23 vCPU-minutes.", "A calculation may also rest on runs that weren't added for it."]}}